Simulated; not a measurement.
{"formula": "BaGa2O4", "space_group": "Cmc2_1", "property": "dielectric response", "method": {"name": "r²SCAN perturbation theory, at 0 K", "program": "dft", "known_error": "In our tests against measurements, in r²SCAN, electronic permittivities of main-group and closed-shell compounds were typically 4% too high (65 crystals), and static ones under 20 were 4% off (85, mostly measured at room temperature)."}, "notes": ["The indices and the reflectance, at normal incidence, hold well below the gap and above the vibrations, and the polarisability is by Clausius and Mossotti's relation. A single permittivity is a mean over directions, and the single index and the reflectance follow from the mean electronic permittivity. The principal indices are listed lowest first, and the birefringence is their spread.", "Tensors have x along a and y in the plane of a and b, and a Born tensor is that of the atom at its site's listed position, with a row for each direction of the field. An element's sites are numbered in the structure's order.", "The listed frequencies are harmonic, at Γ and transverse, with each degenerate set given once. Stability away from Γ wasn't calculated.", "The static permittivity is for a cell that keeps its shape, so it leaves out any part from a piezoelectric strain.", "The remaining notes are on the crystal's structure and ground state.", "The gap in r²SCAN is typically 20 to 30% too narrow, by our tests."], "values": {"static_permittivity": 10.7, "electronic_permittivity": 3.29, "ionic_permittivity": 7.44, "refractive_index": 1.81, "principal_refractive_indices": [1.789, 1.818, 1.832], "birefringence": 0.043, "reflectance_below_the_gap": 0.084, "electronic_polarisability_Å3_per_formula_unit": 11.0, "static_permittivity_tensor": [[10.7, 0, 0], [0, 11.0, 0], [0, 0, 10.5]], "electronic_permittivity_tensor": [[3.2, 0, 0], [0, 3.36, 0], [0, 0, 3.31]], "born_charges_e": [{"site": "Ba1", "mean": 2.6, "tensor": [[2.39, 0, 0], [0, 2.69, 0.02], [0, 0.06, 2.72]]}, {"site": "Ba2", "mean": 2.73, "tensor": [[3.32, 0, 0], [0, 2.56, -0.05], [0, -0.05, 2.32]]}, {"site": "Ga1", "mean": 2.68, "tensor": [[2.5, 0.19, 0.26], [-0.02, 2.76, 0.12], [-0.03, -0.22, 2.77]]}, {"site": "Ga2", "mean": 2.65, "tensor": [[2.38, 0.02, 0], [-0.02, 2.83, -0.17], [0.01, 0.17, 2.73]]}, {"site": "O1", "mean": -2.0, "tensor": [[-2.62, 0, 0], [0, -1.63, 0.05], [0, 0.02, -1.75]]}, {"site": "O2", "mean": -2.01, "tensor": [[-2.63, 0, 0], [0, -1.82, -0.28], [0, -0.2, -1.58]]}, {"site": "O3", "mean": -1.98, "tensor": [[-1.72, -0.14, -0.31], [0.01, -2.42, -0.05], [-0.25, -0.05, -1.81]]}, {"site": "O4", "mean": -2.01, "tensor": [[-1.72, -0.53, -0.3], [-0.36, -1.99, -0.21], [-0.15, -0.15, -2.31]]}, {"site": "O5", "mean": -2.0, "tensor": [[-1.68, -0.34, 0.13], [-0.25, -2.07, -0.28], [0.09, -0.29, -2.24]]}], "infrared_active_frequencies_cm-1": [70, 77, 82, 83, 85, 93, 95, 99, 99, 106, 113, 117, 117, 122, 139, 146, 155, 169, 177, 181, 186, 202, 210, 212, 218, 241, 243, 245, 248, 248, 258, 260, 274, 281, 295, 305, 308, 322, 333, 350, 380, 409, 470, 484, 507, 512, 513, 517, 536, 541, 574, 654, 655, 658, 660, 668, 669, 714, 717, 738, 779, 805], "permittivity_that_each_adds": [0.0, 0.33, 0.03, 0.01, 0.07, 0.08, 0.05, 0.0, 0.41, 0.04, 0.93, 1.05, 0.72, 0.25, 0.0, 0.13, 0.21, 0.04, 0.01, 0.08, 0.03, 0.01, 0.16, 0.02, 0.01, 0.04, 0.34, 0.05, 0.18, 0.13, 0.01, 0.02, 0.05, 0.03, 0.28, 0.01, 0.06, 0.14, 0.02, 0.05, 0.11, 0.02, 0.24, 0.04, 0.04, 0.18, 0.17, 0.02, 0.03, 0.06, 0.0, 0.18, 0.04, 0.01, 0.0, 0.14, 0.02, 0.0, 0.0, 0.0, 0.01, 0.05], "other_optical_frequencies_cm-1": [78, 91, 105, 124, 141, 155, 206, 226, 237, 254, 270, 459, 503, 525, 657, 663, 687, 783, 797], "highest_polar_longitudinal_frequency_cm-1": 834}, "structure": {"cell": {"a": 8.51, "b": 18.835, "c": 5.337}, "sites": [["Ba", "4a", 0, 0.1195, 0], ["Ba", "4a", 0, 0.37, 0.4643], ["Ga", "8b", 0.2042, 0.2102, 0.4728], ["Ga", "8b", 0.216, 0.0442, 0.4935], ["O", "4a", 0, 0.0525, 0.4845], ["O", "4a", 0, 0.2205, 0.3655], ["O", "8b", 0.2101, 0.3732, 0.8515], ["O", "8b", 0.2116, 0.2107, 0.818], ["O", "8b", 0.2243, 0.4635, 0.324]], "relaxed_in": "r²SCAN", "starting_structure": "a guess, made by putting other elements into another crystal's structure, and relaxing or resizing it with learned potentials"}, "ground_state": {"method": "r²SCAN", "program": "dft", "energy_above_hull_meV_per_atom": 0, "magnetic_order": "none"}, "notes_on_the_results": {"notes": ["Of the 7.44 that the ions add to the mean permittivity, 1.05 comes from the vibration at 117 cm⁻¹ (kinetic energy 61% O, 29% Ba and 10% Ga), 0.93 from that at 113 cm⁻¹ (41% Ga, 39% Ba and 20% O) and 0.72 from that at 117 cm⁻¹ (61% Ba, 21% O and 18% Ga). The lowest vibration that adds 0.1 or more is at 77 cm⁻¹ (85% Ba), and adds 0.33. The polar vibrations' mean frequency, weighted by what each adds and taken over inverse squares, is 136 cm⁻¹.", "The lowest optical vibration's kinetic energy is 96% Ba, and the highest one's 94% O."]}, "run_times": {"this_property": ["r²SCAN DFPT Γ-point phonons, permittivity and Born charges with their ground state (28 atoms, 24 k-points, further k-points of its own for the field's response): 2.2 min on 16 vCPUs (AMD EPYC)."]}}